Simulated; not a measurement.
{"series": "Adsorption of H on bare silicides and aluminides, beyond DFT", "what_changes": "the compound", "about": "These values are gathered from the members' own records, and the series may have further members that aren't given here. A pair of members is compared in the methods that have both. The methods disagree on it if two put it in opposite orders, each by more than any stated margin, and it's otherwise too close to tell if one is within that margin. Signs are counted likewise. A percentage is null where the mean size is within the margin. Agreement between methods doesn't show that they're right.", "quantities": [{"quantity": "adsorption energy, in eV", "methods_and_checks": ["Plane-wave PAW DFT, with one adsorbate in a periodic slab's cell. A learned potential proposed the poses, r²SCAN+rVV10 relaxed the best, and the other functionals took its lowest structure, which they relaxed again on metals and left as it was elsewhere, so another form may be lower in them. Each value is for the lowest structure found in which the adsorbate stays whole, counted from the clean slab and the free adsorbate, and is negative for binding. A member that reacted in every start, or in effect in its lowest structure, is missing. Reactions weren't searched for and no barrier was calculated, so a member with no remark on a lower product may be only metastable too. Members can also differ in their cell, as each one's coverage shows, and unlike surfaces in their slab's thickness and in how fully they're ended. The methods beyond DFT are single points on r²SCAN+rVV10's structures. The RPA takes the whole slab and PBEsol's orbitals, and rSE adds renormalised single excitations. A CCSD(T)-corrected value is RPA+rSE's on the slab, or failing that r²SCAN+rVV10's, plus CCSD(T)'s difference from it on a capped cluster."], "members": [{"member": "bare C54-TiSi₂(001)", "note": "0.6 per nm²; H bonded to the surface's Ti at 1.99 Å; counted from a metastable form of the clean slab; in r²SCAN+rVV10 its class is unchecked against measurements; in RPA its class is unchecked against measurements", "RPA": -2.49, "r²SCAN+rVV10": -2.59, "rev-vdW-DF2": -2.65, "optB88-vdW": -2.63, "RPBE": -2.38}, {"member": "bare NiSi(010), in the setting Pnma, whose b is the shortest axis", "note": "0.9 per nm²; H bonded to the surface's Si at 1.50 Å; counted from a metastable form of the clean slab; in r²SCAN+rVV10 its class is unchecked against measurements; its own record has a doubt; in RPA its class is unchecked against measurements", "RPA": -2.89, "r²SCAN+rVV10": -3.01, "rev-vdW-DF2": -2.95, "vdW-DF2": -2.87, "RPBE": -2.77}], "agreement": {"margin": 0.05, "all methods": {"on_each_member's_sign": {"agree": 2, "disagree": 0}, "on_each_pair's_order": {"agree": 1, "disagree": 0}}, "r²SCAN+rVV10 against RPA": {"on_each_member's_sign": {"agree": 2, "disagree": 0}, "on_each_pair's_order": {"agree": 1, "disagree": 0}, "mean_difference": -0.11, "mean_absolute_difference_as_percent_of_the_mean_size": 4.1, "mean_absolute_difference_in_changes_between_members_as_percent_of_their_mean_size": 5.0}, "rev-vdW-DF2 against RPA": {"on_each_member's_sign": {"agree": 2, "disagree": 0}, "on_each_pair's_order": {"agree": 1, "disagree": 0}, "mean_difference": -0.11, "mean_absolute_difference_as_percent_of_the_mean_size": 4.1, "mean_absolute_difference_in_changes_between_members_as_percent_of_their_mean_size": 25.0}, "RPBE against RPA": {"on_each_member's_sign": {"agree": 2, "disagree": 0}, "on_each_pair's_order": {"agree": 1, "disagree": 0}, "mean_difference": 0.115, "mean_absolute_difference_as_percent_of_the_mean_size": 4.3, "mean_absolute_difference_in_changes_between_members_as_percent_of_their_mean_size": 2.5}}}]}